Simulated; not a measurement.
{"subject": "Diffusion of Ge in place of Si, with one Si vacancy, at charge 0, along the Σ13 (510)[001] symmetric tilt boundary of Si (diamond)", "series": ["Vacancies, alone or with a guest, diffusing along the Σ13 (510)[001] symmetric tilt boundary of Si (diamond), in which the moving element or its charge changes", "Diffusion of Ge in place of Si, with one Si vacancy, at charge 0, along grain boundaries of Si (diamond), in which the boundary changes"], "method": "Plane-wave PAW r²SCAN, at a cutoff of 360 eV, with no spin–orbit coupling, zero-point energy, tunnelling or entropy. The periodic cell has 232 sites and one defect, 10.9 Å from its images. Its size is fixed, as are the atoms at its second boundary, 15.7 Å away. The perfect crystal's cell has 216 sites, and meshes that are about as dense. A learned potential proposed the defect's forms and the hops between them, some of several atoms at once, within about 4.5 Å of the boundary. An optimiser of ours then relaxed on r²SCAN's forces the forms that might be lowest, and the forms and saddles of the lowest routes, aiming at 0.03 eV/Å, on 4 k-points and with a Gaussian smearing of 0.01 eV. Those runs had no spin. It passed by those of the host's hops that the potential, corrected by the case's DFT results, put about 0.3 eV or more under their route's top. For some lesser hop it found only a path that stays under the route's top, and no saddle. Hops in which atoms pass from site to site in a ring round the cell were left out. Each relaxed hop was traced from end to end, in steps that move no atom by more than about 0.7 Å, so a short one may have no points but its ends and its top. No frequencies were calculated. Each energy is a single point on 4 k-points, with a search for lower electronic states, extrapolated from a smearing of 0.01 eV. In the hybrids that search is the program's lighter one. The other methods are such single points on r²SCAN's deciding structures, on 4 k-points, scaled to their own volume of Si: HSE06 (300 eV, lengths × 0.999), DD-PBE0 (300 eV, lengths × 1.0024) and PBEsol (300 eV, lengths × 0.9978). Lengths, charges and moments are r²SCAN's. DD-PBE0 is a dielectric-dependent hybrid, whose share of exact exchange, 0.085, is one over r²SCAN's electronic permittivity of the host. Levels are means over the k-points, counted from the perfect crystal's valence edge. One with little share near the defect is the host's. A route is a chain of hops that carries Ge on without end, at least partly along the named direction, and its migration barrier is its highest point over that defect's lowest form. A guest and its vacancy or extra atom travel together, within about half the cell's width, so routes on which they part are left out. Each migration barrier counts from the lowest state in its own cell, so where the boundary binds the mover it can have a higher one than the crystal and still carry more.", "known_errors": "In random cases with a gap, a second search, twice as hard and on another potential, changed the easiest direction's value by 0.14 eV on average (10% of the mean value), and by over 0.1 eV in 2 of 12, and the other direction's by 0.05 eV on average (3% of the mean value), and by over 0.1 eV in 1 of 10. In tests, mostly of metals' grain boundaries, a new search in a cell of about twice the area changed the easiest direction's value by 0.15 eV on average (8% of the mean value), and by over 0.1 eV in 7 of 12, and the other direction's by 0.13 eV on average (6% of the mean value), and by over 0.1 eV in 3 of 11. One ordered boundary or interface at 0 K isn't a real one, which is more disordered and has many routes.", "lab_check": "Too few measurements could be compared to pass or fail our migration barriers in semiconductors. The mean error of r²SCAN was 1.39 eV for 5 activation energies of guests in polycrystalline Si, two of them of one guest (51% of their size, with 4 of ours too low). A dopant's measured one includes the cost of forming the defect that carries it, which a migration barrier doesn't. Counted instead from the dopant on its site, as we did only afterwards, As's two values are 30 and 33% too low.", "clean_boundary": {"method": "r²SCAN", "crystal": "diamond", "sigma": 13, "disorientation_deg": 22.62, "energy_J_m2": 0.705, "excess_volume_A": 0.25, "work_of_separation_J_m2": 2.79, "roomiest_hole_radius_A": 2.68, "roomiest_hole_radius_in_the_bulk_A": 2.36, "repeat_in_coincidence_cells": 1, "found_by": "A search of 2,244 trials on interatomic potentials, ranked by the learned PET-MAD, varied the grains' slide, the boundary's number of atoms and its repeat, at the crystal's composition. r²SCAN relaxed the lowest candidates, and this is the lowest of those that ended soundly, or the simplest that ties with it. Another form lies within 3% of its energy.", "parted_faces": "That work of separation is to the faces that its cut leaves. "}, "gap_of_the_perfect_crystal_eV": {"r²SCAN": 0.77, "HSE06": 1.13, "DD-PBE0": 0.99, "PBEsol": 0.47}, "in_the_perfect_crystal": [{"defect": "Ge in place of Si, with one Si vacancy", "searched": {"PET-MAD": {"starts": 21, "forms": 9, "paths": 45}, "r²SCAN": {"forms": 5, "paths": 3, "further_tops_looked_at": 11}}, "forms": [{"form": "A", "Ge": {"neighbours_A": {"Si": [2.4, 2.4, 2.53]}, "next_atom_beyond_those_A": 3.11, "Voronoi_volume_A3": 23.1, "from_the_nearest_Si_site_A": 0.4, "Bader_charge_e": -0.2}, "emptiest_Si_site_before_it_was_emptied": {"neighbours_A": {"Si": [2.36, 2.36, 2.36, 2.36]}, "next_atom_beyond_those_A": 3.85, "Voronoi_volume_A3": 20.2}, "nearest_atom_to_that_site_now_A": 2.07, "Ge_to_that_A": 2.07, "levels": {"r²SCAN": {"highest_filled": {"eV": -0.03, "share_near_the_defect": 0.26}, "lowest_empty": {"eV": 0.55, "share_near_the_defect": 0.47}}, "HSE06": {"highest_filled": {"eV": 0.01, "share_near_the_defect": 0.29}, "lowest_empty": {"eV": 0.88, "share_near_the_defect": 0.49}}}, "over_the_lowest_form_eV": {"r²SCAN": 0.0}}, {"form": "B", "Ge": {"neighbours_A": {"Si": [2.39, 2.39, 2.4, 2.4]}, "next_atom_beyond_those_A": 3.79, "Voronoi_volume_A3": 20.9, "from_the_nearest_Si_site_A": 0.06, "Bader_charge_e": -0.38}, "emptiest_Si_site_before_it_was_emptied": {"neighbours_A": {"Si": [2.36, 2.36, 2.36, 2.36]}, "next_atom_beyond_those_A": 3.85, "Voronoi_volume_A3": 20.2}, "nearest_atom_to_that_site_now_A": 2.09, "Ge_to_that_A": 4.46, "levels": {"r²SCAN": {"highest_filled": {"eV": -0.06, "share_near_the_defect": 0.22}, "lowest_empty": {"eV": 0.59, "share_near_the_defect": 0.42}}}, "over_the_lowest_form_eV": {"r²SCAN": 0.2}}, {"form": "C", "Ge": {"neighbours_A": {"Si": [2.38, 2.39, 2.4, 2.4]}, "next_atom_beyond_those_A": 3.73, "Voronoi_volume_A3": 20.8, "from_the_nearest_Si_site_A": 0.05, "Bader_charge_e": -0.38}, "emptiest_Si_site_before_it_was_emptied": {"neighbours_A": {"Si": [2.36, 2.36, 2.36, 2.36]}, "next_atom_beyond_those_A": 3.85, "Voronoi_volume_A3": 20.2}, "nearest_atom_to_that_site_now_A": 2.05, "Ge_to_that_A": 3.84, "levels": {"r²SCAN": {"highest_filled": {"eV": -0.05, "share_near_the_defect": 0.23}, "lowest_empty": {"eV": 0.58, "share_near_the_defect": 0.4}}}, "over_the_lowest_form_eV": {"r²SCAN": 0.21}}], "main_hops": [{"hop": 1, "between_forms": ["A", "A"], "atoms_that_move_A": [["Ge", 1.76]], "Ge_at_the_top": {"neighbours_A": {"Si": [2.75, 2.76, 2.76, 2.77, 2.78, 2.79]}, "next_atom_beyond_those_A": 4.02, "Voronoi_volume_A3": 21.4, "Bader_charge_e": -0.03, "moment_muB": 0.04}, "levels": {"r²SCAN": {"highest_filled": {"eV": 0.14, "share_near_the_defect": 0.34}, "lowest_empty": {"eV": 0.4, "share_near_the_defect": 0.46}, "cell_moment_muB": 2.0}}, "top_over_its_two_ends_eV": {"r²SCAN": [0.3, 0.3]}, "top_over_the_lowest_form_eV": {"r²SCAN": 0.3}}, {"hop": 2, "between_forms": ["C", "B"], "atoms_that_move_A": [["Si", 1.84]], "Si_at_the_top": {"neighbours_A": {"Si": [2.67, 2.68, 2.68, 2.72, 2.75, 2.75]}, "next_atom_beyond_those_A": 4.0, "Voronoi_volume_A3": 20.2, "Bader_charge_e": 0.09, "moment_muB": 0.07}, "levels": {"r²SCAN": {"highest_filled": {"eV": 0.07, "share_near_the_defect": 0.33}, "lowest_empty": {"eV": 0.25, "share_near_the_defect": 0.47}, "cell_moment_muB": 2.0}, "HSE06": {"highest_filled": {"eV": 0.1, "share_near_the_defect": 0.35}, "lowest_empty": {"eV": 0.51, "share_near_the_defect": 0.5}, "cell_moment_muB": 2.0}}, "top_over_its_two_ends_eV": {"r²SCAN": [0.31, 0.32]}, "top_over_the_lowest_form_eV": {"r²SCAN": 0.52}}], "lowest_route_in_any_direction": {"hops_in_a_repeat": 10, "repeat_A": 3.85, "highest_hop": 2, "migration_barrier_eV": {"r²SCAN": 0.52, "HSE06": 0.61, "DD-PBE0": 0.57, "PBEsol": 0.34}}}], "at_the_boundary": [{"defect": "Ge in place of Si, with one Si vacancy", "searched": {"PET-MAD": {"starts": 328, "forms": 314, "paths": 553}, "r²SCAN": {"forms": 134, "paths": 69, "further_tops_looked_at": 81}}, "forms": [{"form": "A", "Ge": {"height_A": 0.09, "neighbours_A": {"Si": [2.43, 2.48, 2.72, 2.81, 3.16]}, "next_atom_beyond_those_A": 3.73, "Voronoi_volume_A3": 23.0, "from_the_nearest_Si_site_A": 0.58}, "emptiest_Si_site_before_it_was_emptied": {"height_A": 0.94, "neighbours_A": {"Si": [2.31, 2.34, 2.36, 2.39]}, "next_atom_beyond_those_A": 3.5, "Voronoi_volume_A3": 20.3}, "nearest_atom_to_that_site_now_A": 1.94, "Ge_to_that_A": 1.94, "levels": {"r²SCAN": {"highest_filled": {"eV": -0.37, "share_near_the_defect": 0.06}, "lowest_empty": {"eV": 0.56, "share_near_the_defect": 0.41}}, "HSE06": {"highest_filled": {"eV": -0.36, "share_near_the_defect": 0.1}, "lowest_empty": {"eV": 0.92, "share_near_the_defect": 0.41}}}, "over_the_lowest_form_eV": {"r²SCAN": 0.0}}, {"form": "B", "Ge": {"height_A": 1.48, "neighbours_A": {"Si": [2.39, 2.46, 2.58, 2.83]}, "next_atom_beyond_those_A": 3.55, "Voronoi_volume_A3": 23.5, "from_the_nearest_Si_site_A": 0.47}, "emptiest_Si_site_before_it_was_emptied": {"height_A": 0.94, "neighbours_A": {"Si": [2.31, 2.34, 2.36, 2.39]}, "next_atom_beyond_those_A": 3.5, "Voronoi_volume_A3": 20.3}, "nearest_atom_to_that_site_now_A": 1.95, "Ge_to_that_A": 2.03, "levels": {"r²SCAN": {"highest_filled": {"eV": -0.37, "share_near_the_defect": 0.05}, "lowest_empty": {"eV": 0.54, "share_near_the_defect": 0.39}}, "HSE06": {"highest_filled": {"eV": -0.36, "share_near_the_defect": 0.09}, "lowest_empty": {"eV": 0.9, "share_near_the_defect": 0.39}}}, "over_the_lowest_form_eV": {"r²SCAN": 0.03}}, {"form": "C", "Ge": {"height_A": 0.42, "neighbours_A": {"Si": [2.4, 2.45, 2.47, 2.72]}, "next_atom_beyond_those_A": 3.28, "Voronoi_volume_A3": 22.5, "from_the_nearest_Si_site_A": 0.35}, "emptiest_Si_site_before_it_was_emptied": {"height_A": 0.94, "neighbours_A": {"Si": [2.31, 2.34, 2.36, 2.39]}, "next_atom_beyond_those_A": 3.5, "Voronoi_volume_A3": 20.3}, "nearest_atom_to_that_site_now_A": 1.93, "Ge_to_that_A": 2.23, "levels": {"r²SCAN": {"highest_filled": {"eV": -0.37, "share_near_the_defect": 0.05}, "lowest_empty": {"eV": 0.56, "share_near_the_defect": 0.34}}}, "over_the_lowest_form_eV": {"r²SCAN": 0.08}}, {"form": "D", "Ge": {"height_A": 2.07, "neighbours_A": {"Si": [2.43, 2.44, 2.45, 2.46]}, "next_atom_beyond_those_A": 3.49, "Voronoi_volume_A3": 21.8, "from_the_nearest_Si_site_A": 0.43}, "emptiest_Si_site_before_it_was_emptied": {"height_A": 0.29, "neighbours_A": {"Si": [2.34, 2.34, 2.41, 2.48]}, "next_atom_beyond_those_A": 3.51, "Voronoi_volume_A3": 20.8}, "nearest_atom_to_that_site_now_A": 1.95, "Ge_to_that_A": 3.09, "host_atoms_well_off_their_sites": 1, "levels": {"r²SCAN": {"highest_filled": {"eV": 0.06, "share_near_the_defect": 0.41}, "lowest_empty": {"eV": 0.59, "share_near_the_defect": 0.37}}}, "over_the_lowest_form_eV": {"r²SCAN": 0.62}}, {"form": "E", "Ge": {"height_A": 1.92, "neighbours_A": {"Si": [2.34, 2.39, 2.42, 2.49]}, "next_atom_beyond_those_A": 3.47, "Voronoi_volume_A3": 21.5, "from_the_nearest_Si_site_A": 0.1}, "emptiest_Si_site_before_it_was_emptied": {"height_A": 0.29, "neighbours_A": {"Si": [2.34, 2.34, 2.41, 2.48]}, "next_atom_beyond_those_A": 3.51, "Voronoi_volume_A3": 20.8}, "nearest_atom_to_that_site_now_A": 1.95, "Ge_to_that_A": 3.89, "host_atoms_well_off_their_sites": 1, "levels": {"r²SCAN": {"highest_filled": {"eV": 0.07, "share_near_the_defect": 0.41}, "lowest_empty": {"eV": 0.57, "share_near_the_defect": 0.33}}}, "over_the_lowest_form_eV": {"r²SCAN": 0.66}}, {"form": "F", "Ge": {"height_A": 2.31, "neighbours_A": {"Si": [2.46, 2.49, 2.53, 2.66]}, "next_atom_beyond_those_A": 3.6, "Voronoi_volume_A3": 23.8, "from_the_nearest_Si_site_A": 0.52}, "emptiest_Si_site_before_it_was_emptied": {"height_A": 1.99, "neighbours_A": {"Si": [2.33, 2.36, 2.38, 2.44]}, "next_atom_beyond_those_A": 3.49, "Voronoi_volume_A3": 21.1}, "nearest_atom_to_that_site_now_A": 1.94, "Ge_to_that_A": 2.0, "host_atoms_well_off_their_sites": 1, "levels": {"r²SCAN": {"highest_filled": {"eV": 0.1, "share_near_the_defect": 0.44}, "lowest_empty": {"eV": 0.33, "share_near_the_defect": 0.43}}}, "over_the_lowest_form_eV": {"r²SCAN": 0.9}}, {"form": "G", "Ge": {"height_A": 0.85, "neighbours_A": {"Si": [2.33, 2.39, 2.49]}, "next_atom_beyond_those_A": 3.22, "Voronoi_volume_A3": 23.1, "from_the_nearest_Si_site_A": 1.77}, "emptiest_Si_site_before_it_was_emptied": {"height_A": 1.99, "neighbours_A": {"Si": [2.33, 2.36, 2.38, 2.44]}, "next_atom_beyond_those_A": 3.49, "Voronoi_volume_A3": 21.1}, "nearest_atom_to_that_site_now_A": 1.77, "Ge_to_that_A": 1.77, "host_atoms_well_off_their_sites": 2, "levels": {"r²SCAN": {"highest_filled": {"eV": -0.29, "share_near_the_defect": 0.14}, "lowest_empty": {"eV": 0.4, "share_near_the_defect": 0.22}}}, "over_the_lowest_form_eV": {"r²SCAN": 1.33}}, {"form": "H", "Ge": {"height_A": 1.11, "neighbours_A": {"Si": [2.34, 2.43, 2.49, 2.56]}, "next_atom_beyond_those_A": 3.09, "Voronoi_volume_A3": 21.1, "from_the_nearest_Si_site_A": 1.47}, "emptiest_Si_site_before_it_was_emptied": {"height_A": 2.41, "neighbours_A": {"Si": [2.31, 2.31, 2.36, 2.4]}, "next_atom_beyond_those_A": 3.51, "Voronoi_volume_A3": 19.3}, "nearest_atom_to_that_site_now_A": 1.8, "Ge_to_that_A": 2.38, "host_atoms_well_off_their_sites": 1, "levels": {"r²SCAN": {"highest_filled": {"eV": -0.36, "share_near_the_defect": 0.08}, "lowest_empty": {"eV": 0.65, "share_near_the_defect": 0.39}}}, "over_the_lowest_form_eV": {"r²SCAN": 1.36}}, {"form": "I", "Ge": {"height_A": 2.07, "neighbours_A": {"Si": [2.34, 2.43, 2.51, 2.56]}, "next_atom_beyond_those_A": 3.44, "Voronoi_volume_A3": 23.1, "from_the_nearest_Si_site_A": 0.8}, "emptiest_Si_site_before_it_was_emptied": {"height_A": 4.42, "neighbours_A": {"Si": [2.32, 2.35, 2.36, 2.39]}, "next_atom_beyond_those_A": 3.49, "Voronoi_volume_A3": 19.7}, "nearest_atom_to_that_site_now_A": 1.88, "Ge_to_that_A": 3.06, "host_atoms_well_off_their_sites": 1, "levels": {"r²SCAN": {"highest_filled": {"eV": -0.35, "share_near_the_defect": 0.04}, "lowest_empty": {"eV": 0.77, "share_near_the_defect": 0.32}}}, "over_the_lowest_form_eV": {"r²SCAN": 1.64}}], "main_hops": [{"hop": 1, "between_forms": ["A", "H"], "atoms_that_move_A": [["Si", 2.68], ["Ge", 1.34]], "Ge_at_the_top": {"height_A": 0.38, "neighbours_A": {"Si": [2.29, 2.39, 2.44]}, "next_atom_beyond_those_A": 2.89, "Voronoi_volume_A3": 22.0}, "levels": {"r²SCAN": {"highest_filled": {"eV": 0.0, "share_near_the_defect": 0.46}, "lowest_empty": {"eV": 0.45, "share_near_the_defect": 0.48}}}, "top_over_its_two_ends_eV": {"r²SCAN": [1.88, 0.52]}, "top_over_the_lowest_form_eV": {"r²SCAN": 1.88}}, {"hop": 2, "between_forms": ["one that isn't listed", "one that isn't listed"], "atoms_that_move_A": [["Si", 3.08], ["Ge", 1.13]], "Ge_at_the_top": {"height_A": 1.49, "neighbours_A": {"Si": [2.28, 2.34, 2.38, 2.69]}, "next_atom_beyond_those_A": 3.44, "Voronoi_volume_A3": 21.4}, "levels": {"r²SCAN": {"highest_filled": {"eV": -0.1, "share_near_the_defect": 0.39}, "lowest_empty": {"eV": 0.64, "share_near_the_defect": 0.36}}, "HSE06": {"highest_filled": {"eV": -0.05, "share_near_the_defect": 0.41}, "lowest_empty": {"eV": 0.99, "share_near_the_defect": 0.36}}}, "top_over_the_lowest_form_eV": {"r²SCAN": 1.88}}, {"hop": 3, "between_forms": ["D", "H"], "atoms_that_move_A": [["Ge", 1.98]], "Ge_at_the_top": {"height_A": 1.43, "neighbours_A": {"Si": [2.35, 2.47, 2.52, 2.81]}, "next_atom_beyond_those_A": 3.18, "Voronoi_volume_A3": 22.0}, "levels": {"r²SCAN": {"highest_filled": {"eV": -0.13, "share_near_the_defect": 0.44}, "lowest_empty": {"eV": 0.39, "share_near_the_defect": 0.47}}, "HSE06": {"highest_filled": {"eV": -0.05, "share_near_the_defect": 0.47}, "lowest_empty": {"eV": 0.68, "share_near_the_defect": 0.49}}}, "top_over_its_two_ends_eV": {"r²SCAN": [1.32, 0.58]}, "top_over_the_lowest_form_eV": {"r²SCAN": 1.94}}, {"hop": 4, "between_forms": ["one that isn't listed", "one that isn't listed"], "atoms_that_move_A": [["Ge", 2.24]], "Ge_at_the_top": {"height_A": 0.34, "neighbours_A": {"Si": [2.73, 2.79, 2.8, 2.99, 3.03]}, "next_atom_beyond_those_A": 3.38, "Voronoi_volume_A3": 25.1}, "levels": {"r²SCAN": {"highest_filled": {"eV": -0.11, "share_near_the_defect": 0.38}, "lowest_empty": {"eV": 0.21, "share_near_the_defect": 0.42}}}, "top_over_the_lowest_form_eV": {"r²SCAN": 2.16}}, {"hop": 5, "between_forms": ["E", "G"], "atoms_that_move_A": [["Ge", 1.77], ["Si", 1.13], ["Si", 1.08], ["Si", 0.9]], "Ge_at_the_top": {"height_A": 1.43, "neighbours_A": {"Si": [2.39, 2.48]}, "next_atom_beyond_those_A": 2.98, "Voronoi_volume_A3": 23.5}, "levels": {"r²SCAN": {"highest_filled": {"eV": -0.0, "share_near_the_defect": 0.23}, "lowest_empty": {"eV": 0.4, "share_near_the_defect": 0.6}}}, "top_over_its_two_ends_eV": {"r²SCAN": [1.53, 0.86]}, "top_over_the_lowest_form_eV": {"r²SCAN": 2.19}}, {"hop": 6, "between_forms": ["one that isn't listed", "one that isn't listed"], "atoms_that_move_A": [["Si", 2.44]], "Si_at_the_top": {"height_A": 0.97, "neighbours_A": {"Si": [2.47, 2.73, 2.75], "Ge": [2.73]}, "next_atom_beyond_those_A": 3.09, "Voronoi_volume_A3": 22.5}, "levels": {"r²SCAN": {"highest_filled": {"eV": -0.15, "share_near_the_defect": 0.44}, "lowest_empty": {"eV": 0.2, "share_near_the_defect": 0.47}}, "HSE06": {"highest_filled": {"eV": -0.06, "share_near_the_defect": 0.48}, "lowest_empty": {"eV": 0.5, "share_near_the_defect": 0.49}}}, "top_over_the_lowest_form_eV": {"r²SCAN": 2.21}}, {"hop": 7, "between_forms": ["I", "F"], "atoms_that_move_A": [["Si", 2.03]], "Si_at_the_top": {"height_A": 3.56, "neighbours_A": {"Si": [2.36, 2.4, 2.61], "Ge": [2.37]}, "next_atom_beyond_those_A": 3.07, "Voronoi_volume_A3": 20.6, "moment_muB": -0.01}, "levels": {"r²SCAN": {"highest_filled": {"eV": -0.08, "share_near_the_defect": 0.48}, "lowest_empty": {"eV": 0.28, "share_near_the_defect": 0.52}}, "HSE06": {"highest_filled": {"eV": 0.03, "share_near_the_defect": 0.52}, "lowest_empty": {"eV": 0.55, "share_near_the_defect": 0.53}}}, "top_over_its_two_ends_eV": {"r²SCAN": [0.57, 1.31]}, "top_over_the_lowest_form_eV": {"r²SCAN": 2.21}}], "lowest_route_along_[001]": {"hops_in_a_repeat": 19, "repeat_A": {"[001]": 5.44, "[1-50]": 0.0}, "highest_hop": 3, "migration_barrier_eV": {"r²SCAN": 1.94, "HSE06": 2.06, "DD-PBE0": 1.9, "PBEsol": 1.81}}, "lowest_route_along_[1-50]": {"hops_in_a_repeat": 50, "repeat_A": {"[001]": 0.0, "[1-50]": 13.88}, "highest_hop": 7, "migration_barrier_eV": {"r²SCAN": 2.21, "HSE06": 2.36, "DD-PBE0": 2.17, "PBEsol": 2.02}}}], "result": {"in the perfect crystal": {"migration_barrier_eV": {"r²SCAN": 0.52, "HSE06": 0.61, "DD-PBE0": 0.57, "PBEsol": 0.34}}, "along [001]": {"migration_barrier_eV": {"r²SCAN": 1.94, "HSE06": 2.06, "DD-PBE0": 1.9, "PBEsol": 1.81}}, "along [1-50]": {"migration_barrier_eV": {"r²SCAN": 2.21, "HSE06": 2.36, "DD-PBE0": 2.17, "PBEsol": 2.02}}, "segregation_energy_eV_negative_if_bound": {"r²SCAN": -1.54, "HSE06": -1.69, "DD-PBE0": -1.53, "PBEsol": -1.33}, "easiest_top_over_the_lowest_state_in_the_perfect_crystal_eV": {"r²SCAN": 0.4, "HSE06": 0.38, "DD-PBE0": 0.37, "PBEsol": 0.48}, "easiest_direction_less_the_perfect_crystal_eV": {"r²SCAN": 1.42, "HSE06": 1.45, "DD-PBE0": 1.33, "PBEsol": 1.46}, "agreement": "The methods agree on the sign. In r²SCAN, HSE06, DD-PBE0 and PBEsol the migration barrier is higher along the boundary. They span 0.13 eV, or 9% of the largest.", "with_the_segregation_energy_counted": {"about": "That difference plus the segregation energy is the change in the activation energy of the flux that this defect carries, while it's dilute and in equilibrium with the perfect crystal. A strongly bound one soon fills its sites, and then gains less. Another defect may carry more.", "easiest_direction_less_the_perfect_crystal_eV": {"r²SCAN": -0.11, "HSE06": -0.23, "DD-PBE0": -0.2, "PBEsol": 0.13}, "agreement": "The methods disagree on the sign. In r²SCAN, HSE06 and DD-PBE0 that flux has a lower activation energy along the boundary. In PBEsol that flux has a higher activation energy along the boundary. They span 0.36 eV, or 157% of the largest."}, "log10_rates": {"about": "The common logarithm of (kT/h) exp(−E/kT), per second, with that migration barrier as E. The prefactor is assumed, and entropies and correlation are left out, so it may be off by a few powers of ten. It's for a defect that is already there.", "at_400_C": {"easiest direction": {"r²SCAN": -1.4, "HSE06": -2.3, "DD-PBE0": -1.1, "PBEsol": -0.4, "spread": 1.9}, "perfect crystal": {"r²SCAN": 9.3, "HSE06": 8.6, "DD-PBE0": 8.9, "PBEsol": 10.6, "spread": 2.0}}, "at_1000_C": {"easiest direction": {"r²SCAN": 5.7, "HSE06": 5.3, "DD-PBE0": 5.9, "PBEsol": 6.3, "spread": 1.0}, "perfect crystal": {"r²SCAN": 11.4, "HSE06": 11.0, "DD-PBE0": 11.2, "PBEsol": 12.1, "spread": 1.1}}}}, "structures": {"of": "Ge in place of Si, with one Si vacancy, at the boundary, relaxed in r²SCAN", "cell_A": [[10.8885, 0.0, 0.0], [5.4442, 13.8801, 0.0], [0.0, 0.0, 31.4618]], "boundary_at_z_A": 15.73, "symbols": "Si Si Si Si Si Si Si Si Si Si Si Si Si Si Si Si Si Si Si Si Si Si Si Si Si Si Si Si Si Si Si Si Si Si Si Si Si Si Si Si Si Si Si Si Si Si Si Si Si Si Si Si Si Si Si Si Si Si Si Si Si Si Si Si Si Si Si Si Si Si Si Si Si Si Si Si Si Si Si Si Si Si Si Si Si Si Si Si Si Si Si Si Si Si Si Si Si Si Si Si Si Si Si Si Si Si Si Si Si Si Si Si Si Si Si Si Si Si Si Si Si Si Si Si Si Si Si Si Si Si Si Si Si Si Si Si Si Si Si Si Si Si Si Si Si Si Si Si Si Si Si Si Si Si Si Si Si Si Si Si Si Si Si Si Si Si Si Si Si Si Si Si Si Si Si Si Si Si Si Si Si Si Si Si Si Si Si Si Si Si Si Si Si Si Si Si Si Si Si Si Si Si Si Si Si Si Si Si Si Si Si Si Si Si Si Si Si Si Si Si Si Si Si Si Si Si Si Si Si Si Ge", "lowest_form_A": [[5.05, 6.43, 0.22], [0.36, 10.15, 0.28], [4.03, 8.54, 0.52], [3.3, 4.96, 0.94], [0.46, 2.3, 1.01], [1.53, 6.3, 1.74], [2.56, 12.92, 1.99], [0.16, 5.98, 29.47], [1.19, 13.24, 29.72], [2.26, 9.24, 30.45], [4.87, 11.9, 30.52], [4.14, 1.6, 30.94], [2.37, 3.21, 31.18], [3.12, 13.37, 31.24], [10.49, 6.43, 0.22], [5.8, 10.15, 0.28], [9.47, 8.54, 0.52], [8.74, 4.96, 0.94], [5.91, 2.3, 1.01], [6.97, 6.3, 1.74], [8.01, 12.92, 1.99], [5.6, 5.98, 29.47], [6.64, 13.24, 29.72], [7.7, 9.24, 30.45], [10.32, 11.9, 30.52], [9.58, 1.6, 30.94], [7.81, 3.21, 31.18], [8.56, 13.37, 31.24], [0.86, 11.19, 2.32], [4.55, 3.7, 2.42], [2.96, 8.02, 2.62], [1.59, 1.04, 2.76], [4.43, 12.28, 3.33], [0.38, 5.31, 3.5], [1.79, 9.67, 3.85], [3.06, 2.57, 3.86], [4.38, 6.99, 4.31], [0.26, 0.06, 4.42], [3.17, 11.18, 4.99], [1.78, 4.23, 5.0], [0.35, 8.58, 5.38], [4.39, 1.6, 5.55], [1.72, 12.81, 5.97], [3.1, 5.9, 5.98], [0.36, 3.19, 6.58], [4.51, 10.14, 6.59], [1.71, 7.5, 7.02], [3.06, 0.5, 7.12], [4.45, 4.85, 7.6], [0.39, 11.77, 7.63], [3.11, 9.06, 8.14], [1.72, 2.11, 8.18], [0.34, 6.45, 8.64], [4.43, 13.33, 8.76], [1.8, 10.69, 9.19], [3.08, 3.75, 9.19], [0.37, 1.06, 9.79], [4.43, 8.02, 9.81], [1.67, 5.35, 10.22], [3.09, 12.24, 10.41], [4.5, 2.71, 10.76], [0.47, 9.64, 10.79], [2.98, 6.89, 11.34], [1.67, 13.83, 11.47], [0.34, 4.4, 11.92], [4.5, 11.15, 12.0], [3.11, 1.64, 12.28], [1.72, 8.54, 12.48], [4.33, 5.88, 12.97], [0.29, 12.75, 13.17], [1.84, 3.27, 13.34], [3.63, 9.55, 13.53], [5.35, 7.87, 13.7], [4.27, 0.6, 14.02], [3.17, 4.71, 14.72], [0.58, 2.04, 14.83], [1.35, 12.14, 15.31], [2.33, 0.55, 15.53], [0.32, 7.74, 16.17], [5.06, 3.73, 16.0], [1.41, 5.56, 16.24], [0.78, 9.83, 17.74], [5.08, 11.63, 16.82], [3.9, 7.94, 17.25], [2.9, 0.97, 17.74], [4.57, 2.72, 18.05], [2.51, 6.1, 18.27], [3.82, 12.83, 18.47], [1.0, 1.6, 19.04], [5.07, 8.63, 19.15], [3.64, 4.34, 19.5], [2.31, 11.14, 19.33], [1.05, 6.93, 20.02], [5.16, 13.83, 20.14], [2.28, 2.77, 20.65], [3.65, 9.67, 20.65], [5.07, 5.33, 21.1], [1.06, 12.19, 21.12], [3.74, 1.11, 21.63], [2.35, 8.01, 21.68], [5.07, 10.7, 22.26], [0.94, 3.75, 22.28], [3.73, 6.4, 22.73], [2.38, 13.33, 22.74], [1.01, 9.05, 23.3], [5.05, 2.12, 23.32], [2.33, 4.83, 23.84], [3.72, 11.78, 23.87], [5.11, 7.44, 24.35], [1.02, 0.57, 24.45], [3.66, 3.2, 24.88], [2.37, 10.14, 24.89], [5.08, 12.84, 25.47], [1.0, 5.88, 25.5], [3.78, 8.54, 25.92], [2.37, 1.64, 26.09], [0.95, 11.17, 26.47], [5.0, 4.24, 26.47], [2.46, 7.0, 27.04], [3.79, 0.05, 27.16], [5.11, 9.52, 27.6], [0.92, 2.74, 27.62], [2.35, 12.25, 27.97], [3.73, 5.34, 28.13], [1.13, 7.98, 28.7], [5.2, 1.09, 28.84], [3.62, 10.64, 29.04], [1.86, 4.25, 29.15], [6.31, 11.19, 2.32], [9.99, 3.7, 2.42], [8.41, 8.02, 2.62], [7.03, 1.04, 2.76], [9.88, 12.28, 3.33], [5.82, 5.3, 3.5], [7.24, 9.67, 3.85], [8.51, 2.57, 3.87], [9.82, 6.98, 4.31], [5.71, 0.06, 4.43], [8.61, 11.18, 5.0], [7.22, 4.22, 5.0], [5.8, 8.58, 5.39], [9.83, 1.6, 5.56], [7.16, 12.82, 5.96], [8.53, 5.9, 5.98], [5.8, 3.19, 6.59], [9.95, 10.14, 6.59], [7.15, 7.5, 7.04], [8.5, 0.49, 7.13], [9.89, 4.84, 7.58], [5.83, 11.78, 7.63], [8.55, 9.06, 8.15], [7.17, 2.1, 8.19], [5.79, 6.45, 8.67], [9.87, 13.33, 8.74], [7.22, 10.7, 9.19], [8.53, 3.75, 9.18], [5.82, 1.03, 9.79], [9.91, 8.01, 9.8], [7.14, 5.35, 10.23], [8.53, 12.26, 10.38], [9.95, 2.74, 10.78], [5.87, 9.66, 10.79], [8.48, 6.9, 11.35], [7.11, 13.85, 11.45], [5.8, 4.35, 11.9], [9.98, 11.16, 11.9], [8.55, 1.64, 12.26], [7.18, 8.55, 12.39], [9.79, 5.96, 13.07], [5.69, 12.83, 13.14], [7.28, 3.24, 13.35], [9.03, 9.66, 13.41], [10.74, 8.0, 13.86], [9.71, 0.67, 14.02], [8.61, 4.68, 14.74], [6.03, 1.95, 14.81], [6.75, 12.32, 15.22], [8.49, 10.7, 15.42], [7.78, 0.44, 15.52], [5.87, 7.5, 15.93], [10.55, 3.85, 16.04], [6.81, 5.35, 16.26], [7.58, 8.97, 16.68], [10.37, 11.53, 16.71], [9.23, 7.54, 17.54], [8.33, 0.98, 17.71], [10.03, 2.72, 18.02], [6.41, 10.25, 18.2], [7.85, 5.81, 18.36], [9.33, 12.83, 18.48], [6.46, 1.62, 19.04], [10.45, 8.55, 19.24], [9.09, 4.21, 19.57], [7.87, 11.35, 19.63], [6.46, 6.91, 20.0], [10.65, 13.83, 20.12], [7.72, 2.7, 20.71], [9.12, 9.68, 20.75], [10.54, 5.32, 21.08], [6.49, 12.31, 21.27], [9.16, 1.06, 21.67], [7.78, 7.99, 21.66], [10.55, 10.7, 22.3], [6.37, 3.76, 22.29], [9.18, 6.4, 22.71], [7.84, 13.43, 22.81], [6.43, 9.05, 23.27], [10.5, 2.12, 23.33], [7.78, 4.84, 23.83], [9.17, 11.81, 23.87], [10.55, 7.44, 24.34], [6.46, 0.53, 24.39], [9.1, 3.2, 24.87], [7.8, 10.15, 24.86], [10.52, 12.85, 25.48], [6.45, 5.88, 25.5], [9.22, 8.55, 25.9], [7.81, 1.62, 26.05], [6.39, 11.17, 26.46], [10.44, 4.24, 26.47], [7.9, 7.0, 27.04], [9.23, 0.04, 27.14], [10.54, 9.52, 27.6], [6.37, 2.72, 27.6], [7.79, 12.25, 27.96], [9.17, 5.35, 28.13], [6.58, 7.98, 28.71], [10.64, 1.08, 28.84], [9.06, 10.64, 29.04], [7.3, 4.25, 29.14], [3.26, 10.27, 15.82]], "top_of_the_easiest_route_A": [[5.05, 6.43, 0.22], [0.36, 10.15, 0.28], [4.03, 8.54, 0.52], [3.3, 4.96, 0.94], [0.46, 2.3, 1.01], [1.53, 6.3, 1.74], [2.56, 12.92, 1.99], [0.16, 5.98, 29.47], [1.19, 13.24, 29.72], [2.26, 9.24, 30.45], [4.87, 11.9, 30.52], [4.14, 1.6, 30.94], [2.37, 3.21, 31.18], [3.12, 13.37, 31.24], [10.49, 6.43, 0.22], [5.8, 10.15, 0.28], [9.47, 8.54, 0.52], [8.74, 4.96, 0.94], [5.91, 2.3, 1.01], [6.97, 6.3, 1.74], [8.01, 12.92, 1.99], [5.6, 5.98, 29.47], [6.64, 13.24, 29.72], [7.7, 9.24, 30.45], [10.32, 11.9, 30.52], [9.58, 1.6, 30.94], [7.81, 3.21, 31.18], [8.56, 13.37, 31.24], [0.86, 11.2, 2.32], [4.55, 3.7, 2.42], [2.95, 8.04, 2.62], [1.58, 1.05, 2.76], [4.43, 12.3, 3.34], [0.36, 5.32, 3.5], [1.78, 9.68, 3.86], [3.05, 2.59, 3.86], [4.36, 7.01, 4.31], [0.24, 0.09, 4.43], [3.14, 11.22, 5.0], [1.75, 4.24, 4.99], [0.33, 8.6, 5.4], [4.37, 1.63, 5.56], [1.69, 12.86, 5.98], [3.05, 5.93, 5.98], [0.33, 3.22, 6.58], [4.48, 10.18, 6.59], [1.67, 7.51, 7.05], [3.02, 0.54, 7.13], [4.39, 4.88, 7.6], [0.35, 11.83, 7.63], [3.07, 9.1, 8.13], [1.67, 2.14, 8.19], [0.29, 6.47, 8.69], [4.39, 13.4, 8.77], [1.76, 10.75, 9.17], [3.01, 3.8, 9.2], [0.33, 1.12, 9.83], [4.4, 8.07, 9.79], [1.61, 5.35, 10.3], [3.02, 12.31, 10.39], [4.36, 2.79, 10.84], [0.4, 9.71, 10.74], [2.95, 6.94, 11.32], [1.62, 13.9, 11.48], [0.16, 4.49, 12.0], [4.47, 11.24, 11.93], [2.96, 1.9, 12.5], [1.67, 8.6, 12.4], [4.37, 5.94, 12.89], [0.19, 12.85, 13.14], [3.56, 9.66, 13.41], [5.27, 7.95, 13.73], [4.19, 0.71, 14.05], [3.47, 4.74, 14.72], [0.28, 1.91, 15.46], [1.25, 12.25, 15.2], [3.07, 10.68, 15.45], [2.28, 0.52, 15.58], [0.41, 7.51, 15.87], [5.2, 3.73, 16.07], [1.7, 5.54, 15.98], [2.17, 8.91, 16.66], [4.99, 11.54, 16.75], [3.94, 7.56, 17.45], [2.95, 0.9, 17.77], [4.63, 2.64, 18.05], [0.91, 10.15, 18.15], [2.52, 5.8, 18.28], [3.88, 12.76, 18.5], [1.07, 1.48, 19.08], [5.12, 8.52, 19.21], [3.68, 4.16, 19.55], [2.41, 11.24, 19.6], [1.11, 6.84, 19.98], [5.22, 13.74, 20.16], [2.31, 2.65, 20.71], [3.72, 9.6, 20.71], [5.14, 5.26, 21.07], [1.1, 12.23, 21.28], [3.78, 1.02, 21.67], [2.39, 7.92, 21.67], [5.12, 10.63, 22.3], [0.97, 3.71, 22.28], [3.79, 6.34, 22.72], [2.43, 13.35, 22.83], [1.04, 8.99, 23.28], [5.13, 2.09, 23.29], [2.37, 4.79, 23.83], [3.76, 11.75, 23.89], [5.14, 7.4, 24.35], [1.06, 0.52, 24.44], [3.71, 3.16, 24.85], [2.39, 10.1, 24.88], [5.11, 12.81, 25.49], [1.04, 5.84, 25.49], [3.8, 8.51, 25.91], [2.41, 1.62, 26.07], [0.98, 11.14, 26.46], [5.02, 4.22, 26.46], [2.47, 6.98, 27.04], [3.81, 0.02, 27.15], [5.12, 9.5, 27.6], [0.96, 2.72, 27.61], [2.36, 12.24, 27.97], [3.75, 5.32, 28.13], [1.15, 7.97, 28.7], [5.21, 1.08, 28.84], [3.63, 10.63, 29.04], [1.86, 4.25, 29.14], [6.3, 11.2, 2.31], [9.99, 3.7, 2.42], [8.4, 8.04, 2.62], [7.02, 1.05, 2.76], [9.87, 12.3, 3.33], [5.8, 5.32, 3.5], [7.23, 9.69, 3.84], [8.48, 2.6, 3.87], [9.81, 7.0, 4.31], [5.69, 0.09, 4.43], [8.59, 11.22, 4.99], [7.19, 4.26, 5.01], [5.77, 8.61, 5.37], [9.79, 1.63, 5.56], [7.13, 12.86, 5.97], [8.51, 5.94, 5.99], [5.76, 3.24, 6.6], [9.92, 10.19, 6.58], [7.12, 7.56, 7.02], [8.45, 0.55, 7.15], [9.86, 4.87, 7.59], [5.79, 11.83, 7.63], [8.51, 9.15, 8.13], [7.1, 2.16, 8.23], [5.73, 6.5, 8.62], [9.83, 13.39, 8.76], [7.19, 10.8, 9.2], [8.51, 3.8, 9.19], [5.73, 1.11, 9.86], [9.84, 8.09, 9.76], [7.09, 5.41, 10.15], [8.46, 12.38, 10.43], [9.89, 2.77, 10.82], [5.82, 9.74, 10.76], [8.33, 7.03, 11.24], [7.06, 14.02, 11.57], [5.78, 4.4, 11.8], [9.92, 11.23, 11.89], [8.51, 1.68, 12.32], [7.1, 8.65, 12.39], [9.54, 6.04, 12.93], [5.65, 12.88, 13.19], [7.22, 3.32, 13.3], [8.99, 9.7, 13.4], [10.67, 7.97, 13.68], [9.63, 0.68, 14.13], [8.65, 4.65, 14.63], [6.03, 1.99, 14.79], [6.74, 12.29, 15.25], [8.51, 10.68, 15.45], [7.69, 0.46, 15.53], [5.85, 7.45, 15.93], [6.94, 5.36, 16.18], [7.62, 8.88, 16.64], [10.43, 11.53, 16.75], [9.4, 7.54, 17.43], [8.35, 0.85, 17.71], [10.22, 2.4, 17.73], [6.37, 10.14, 18.14], [7.99, 5.81, 18.27], [9.36, 12.78, 18.5], [6.52, 1.54, 19.04], [10.55, 8.52, 19.2], [9.27, 4.1, 19.28], [7.86, 11.25, 19.58], [6.57, 6.83, 19.99], [10.68, 13.78, 20.15], [7.86, 2.67, 20.6], [9.15, 9.6, 20.7], [10.58, 5.21, 20.98], [6.54, 12.21, 21.28], [9.23, 1.02, 21.66], [7.83, 7.93, 21.68], [10.56, 10.64, 22.29], [6.48, 3.71, 22.22], [9.24, 6.32, 22.66], [7.87, 13.35, 22.83], [6.49, 8.99, 23.29], [10.54, 2.08, 23.33], [7.82, 4.79, 23.82], [9.2, 11.74, 23.89], [10.58, 7.38, 24.31], [6.5, 0.52, 24.44], [9.14, 3.16, 24.87], [7.84, 10.1, 24.89], [10.55, 12.81, 25.48], [6.49, 5.84, 25.49], [9.25, 8.5, 25.9], [7.84, 1.61, 26.08], [6.42, 11.14, 26.47], [10.47, 4.22, 26.47], [7.92, 6.97, 27.03], [9.25, 0.02, 27.16], [10.56, 9.49, 27.59], [6.39, 2.72, 27.62], [7.8, 12.24, 27.97], [9.19, 5.32, 28.13], [6.6, 7.97, 28.7], [10.66, 1.08, 28.84], [9.07, 10.62, 29.04], [7.3, 4.25, 29.15], [0.83, 3.88, 14.3]]}, "run_times": ["search for forms and paths on the learned potential PET-MAD, 4 runs (215 to 231 atoms): 3 to 6,034 s each on 16 vCPUs (AMD EPYC, Intel Xeon, Intel Xeon 6975P-C).", "r²SCAN relaxations of forms, paths and saddles in the DFT code, 226 runs (215 to 231 atoms): 267 to 12,342 s each on 8 vCPUs (AMD EPYC, AMD EPYC 9755, Intel Xeon, Intel Xeon Platinum 8259CL).", "search for forms and paths on the learned potential PET-MAD, 36 runs (215 to 231 atoms): 5 to 3,416 s each on 8 vCPUs (AMD EPYC, AMD EPYC 9755, Intel Xeon).", "r²SCAN relaxations of forms, paths and saddles in the DFT code, 2 runs (215 to 231 atoms): 1,702 to 4,975 s each on 32 vCPUs (AMD EPYC, Intel Xeon).", "r²SCAN relaxations of forms, paths and saddles in the DFT code, 49 runs (231 atoms): 9 to 92 s each on one H100.", "force constants on the learned potential PET-MAD, from which DFT's optimiser starts, 9 runs (231 atoms): 49 to 109 s each on 8 vCPUs (AMD EPYC 9755).", "r²SCAN single point, with a search for lower electronic states, in the DFT code, 20 runs (215 to 231 atoms): 15 to 79 s each on one H100.", "HSE06 stresses of the perfect crystal, for its lattice, in the DFT code (2 atoms): 7 s on 16 vCPUs (AMD EPYC).", "HSE06 single point, with a search for lower electronic states, in the DFT code, 9 runs (215 to 232 atoms): 27 to 106 s each on one H100.", "r²SCAN electronic permittivity of the perfect crystal (2 atoms): 3 s on 16 vCPUs (AMD EPYC).", "DD-PBE0 stresses of the perfect crystal, for its lattice, in the DFT code (2 atoms): 12 s on 16 vCPUs (AMD EPYC).", "DD-PBE0 single point, with a search for lower electronic states, in the DFT code, 7 runs (215 to 231 atoms): 30 to 65 s each on one H100.", "PBEsol stresses of the perfect crystal, for its lattice, in the DFT code (2 atoms): 3 s on 16 vCPUs (AMD EPYC).", "PBEsol single point, with a search for lower electronic states, in the DFT code, in which at least one calculation stopped for want of memory, 5 runs: 482 to 624 s each on 8 vCPUs (AMD EPYC 9755).", "PBEsol single point, with a search for lower electronic states, in the DFT code, 5 runs (231 atoms): 15 to 28 s each on one H100.", "PBEsol single point, with a search for lower electronic states, in the DFT code, 5 runs (215 to 232 atoms): 182 to 577 s each on 8 vCPUs (AMD EPYC, AMD EPYC 9755, Intel Xeon).", "r²SCAN single point, with a search for lower electronic states, in the DFT code, 3 runs (215 to 232 atoms): 13 to 17 s each on one H200.", "DD-PBE0 single point, with a search for lower electronic states, in the DFT code, 3 runs (215 to 232 atoms): 23 to 31 s each on one H200.", "r²SCAN band edges of the perfect crystal (2 atoms): 3 s on 16 vCPUs (AMD EPYC).", "HSE06 band edges of the perfect crystal (2 atoms): 5 s on 16 vCPUs (AMD EPYC).", "DD-PBE0 band edges of the perfect crystal (2 atoms): 5 s on 16 vCPUs (AMD EPYC).", "PBEsol band edges of the perfect crystal (2 atoms): 3 s on 16 vCPUs (AMD EPYC).", "HSE06 single point, with a search for lower electronic states, in the DFT code (215 atoms): 29 s on one H200."]}